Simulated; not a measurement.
{"formula": "Mn3Al9Ge", "space_group": "P6_3/mmc", "property": "magnetic ground state among collinear orders", "method": {"name": "r²SCAN", "program": "dft", "known_error": "On metals of V to Ni other than oxides and halides in our tests, it told rightly whether a magnet has a net moment or is an antiferromagnet in 82 of 96, made strong magnets' net moments 14% too large on average, and gave moments to 13 of 22 that have no magnetic order. Its competing phases and elements may have used one too. Put on one zero, their energies agreed within 0.13 meV per atom in nine of ten, but about one magnetic run in fifty ended in another state."}, "notes": ["The moments are spins alone, and a site's is that within a sphere whose radius is about 0.4 of its atom's shortest bond.", "A label such as Al1 counts that element's sites, in the structure's order.", "r²SCAN can give a metal moments that are too large, or that the real one lacks, and can choose the wrong order."], "caution": "Some of these results are doubtful; see the notes after them.", "structure": {"cell": {"a": 7.532, "c": 7.771}, "sites": [["Mn", "6h", 0.1186, 0.2372, 0.25], ["Al", "6h", 0.4587, 0.9174, 0.25], ["Al", "12k", 0.2051, 0.4102, 0.562], ["Ge", "2a", 0, 0, 0]], "relaxed_in": "r²SCAN", "starting_structure": "a guess, made by putting other elements into another crystal's structure, and relaxing or resizing it with learned potentials"}, "values": {"magnetic_order": "antiferromagnetic", "kind_of_order_is_decided_in_this_method": false, "net_moment_μB_per_formula_unit": 0.0, "site_moments_μB": {"Mn": [2.27, -2.27], "Al1": [0.04, -0.04]}, "list_of_orders": [{"order": "the ground state's order (spins opposed in none of the Mn–Mn pairs at 2.69 Å, all at 4.16 Å and none at 4.84 Å)", "energy_meV_per_magnetic_atom": -1.0}, {"order": "parallel spins", "energy_meV_per_magnetic_atom": 0}, {"order": "spins opposed in none of the Mn–Mn pairs at 2.69 Å, half at 4.16 Å and none at 4.84 Å", "energy_meV_per_magnetic_atom": 6.8}, {"order": "spins opposed in none of the Mn–Mn pairs at 2.69 Å, all at 4.16 Å and 2/3 at 4.84 Å", "energy_meV_per_magnetic_atom": 12.1}]}, "ground_state": {"method": "r²SCAN", "program": "dft", "energy_above_hull_meV_per_atom": 33}, "notes_on_the_results": {"notes": ["By their coarse meshes of k-points, the list's energies can be several meV off.", "The magnetic order is undecided, since the lowest states are too close to rank with confidence. One of them has a net moment of 5.6 μB per formula unit, and the values are for another. Spins are parallel out to 2.68 Å, and opposed in all of the Mn–Mn pairs at 4.18 Å and in none at 4.85 Å. The spins form alternating (001) layers, 3.9 Å apart.", "This is the lowest state found from 20 collinear starts. The list's distances and energies, per Mn, are from rougher runs with fewer k-points, on the structure relaxed from parallel spins. With the two compared states relaxed and with the full k-points, this state lies 3.6 meV per Mn below parallel spins. The list leaves out further states, from +42 up."]}}